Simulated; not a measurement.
{"title": "Ordered monolayers of R–SH (R = biphenyl-4-yl) on bare Cu(100)", "method": "Plane-wave PAW DFT in VASP 6.6.1, at 0 K with no vibrations. rev-vdW-DF2 relaxed the structures, and r²SCAN+rVV10, optB88-vdW and BEEF-vdW are single points on those. The three vdW-DFs use VASP's recommended PAW datasets at 500 eV, and r²SCAN+rVV10 harder ones at 600 eV. The single points have real-space projectors, a dipole correction and on a metal a finer mesh of k-points than the relaxations. Smearing is Gaussian, of 0.15 eV on a metal and otherwise 0.03, and energies are extrapolated to none. At each density, rigid molecules with extended chains were packed from random starts, the learned potential PET-MAD-S with D3 relaxed and varied the best of those, and DFT relaxed the lowest few. The free molecule is the lowest of up to four conformers, with its chain extended.", "known_errors": "This kind of calculation missed our marks against measured monolayers, each of which was compared at its measured density, or else at the one with the lowest energy per molecule. For 33 layers the change of work function was off by 0.5 to 0.6 eV (69 to 87%, by the functional), mostly too negative, which is about as poor as guessing one value. Only 8 of those were measured from a clean face, and there rev-vdW-DF2 was off by 0.4 eV (56%). The tilts of 22 were off by 23° (109%), mostly too large. The thicknesses of 13 were off by 18%, and the densities of 18 by 19%, both mostly too small. The energies are unchecked. A second, harder search of 55 random layers found a packing over 0.1 eV lower for 3 of them, by up to 0.3 eV (16%). It moved their changes of work function, which depend strongly on the packing, by about 0.14 eV (12%) on average, and by up to 1.6 eV. Finer k-points moved 16 layers' energies by at most 0.02 eV (0.3% on average). The layer is a perfect crystal with at most three molecules in its cell, on a flat face. So small a cell can space the heads unevenly, which overstates a layer's crowding. A real layer has disordered chains, domains and pinholes, and may rebuild the face, as thiolates do on Cu, Ag and Au by binding adatoms. The search started from the stated form of the head, with acidic protons free to move, so another form may be lower. No barrier to forming the layer, or to its falling apart, was calculated. The energies leave out the entropy that a gas loses on binding, and any solvent, so they don't by themselves say which density forms. ", "face": {"name": "bare Cu(100)", "made": "The slab was cut from the bulk crystal, with 4 atomic layers. The lowest 2 are held at the bulk's places. It keeps the lattice constants of r²SCAN+rVV10, and was relaxed again in each layer's own cell."}, "molecule": {"formula": "C₁₂H₁₀S", "smiles": "Sc1ccc(cc1)c1ccccc1", "R": "biphenyl-4-yl"}, "equation": "R–SH → RS* + ½ H₂", "notation": "* marks what is on the face, and a negative energy is downhill from the clean face and the gas. A tilt is from the face's normal, and the thickness runs from the clean face's highest atom to each molecule's highest, both other than H, and is averaged over the cell's molecules. The change of work function is that of the vacuum level over the face, against that under the slab.", "layers": [{"molecules_per_nm²": 5.26, "area_per_molecule_Å²": 19.0, "molecules_in_the_cell": 2, "k_points": "8×6", "energy_of_the_equation_per_molecule_eV": {"rev-vdW-DF2": -1.95, "r²SCAN+rVV10": -2.33, "optB88-vdW": -2.17, "BEEF-vdW": -1.12}, "energy_per_area_in_rev-vdW-DF2_eV_per_nm²": -10.3, "change_of_work_function_eV": {"rev-vdW-DF2": -1.63, "r²SCAN+rVV10": -1.67, "optB88-vdW": -1.52, "BEEF-vdW": -1.46}, "work_function_of_the_clean_slab_eV": {"rev-vdW-DF2": 4.81, "r²SCAN+rVV10": 4.66, "optB88-vdW": 4.84, "BEEF-vdW": 4.74}, "tilt_of_each_tail_degrees": [7, 5], "thickness_Å": 10.3, "each_molecule's_bonds_to_the_face_Å": ["S–Cu 2.26, S–Cu 2.27, S–Cu 2.41, S–Cu 2.44", "S–Cu 2.28, S–Cu 2.29, S–Cu 2.38, S–Cu 2.40"], "packings_relaxed_with_the_potential": 78}, {"molecules_per_nm²": 4.51, "area_per_molecule_Å²": 22.2, "molecules_in_the_cell": 2, "k_points": "5×7", "energy_of_the_equation_per_molecule_eV": {"rev-vdW-DF2": -2.13, "r²SCAN+rVV10": -2.48, "optB88-vdW": -2.35, "BEEF-vdW": -1.51}, "energy_per_area_in_rev-vdW-DF2_eV_per_nm²": -9.6, "change_of_work_function_eV": {"rev-vdW-DF2": -1.34, "r²SCAN+rVV10": -1.37, "optB88-vdW": -1.28, "BEEF-vdW": -1.17}, "work_function_of_the_clean_slab_eV": {"rev-vdW-DF2": 4.81, "r²SCAN+rVV10": 4.65, "optB88-vdW": 4.83, "BEEF-vdW": 4.73}, "tilt_of_each_tail_degrees": [23, 21], "thickness_Å": 9.9, "each_molecule's_bonds_to_the_face_Å": ["S–Cu 2.31, S–Cu 2.31, S–Cu 2.39, S–Cu 2.48", "S–Cu 2.27, S–Cu 2.33, S–Cu 2.37, S–Cu 2.42"], "packings_relaxed_with_the_potential": 79, "DFT's_other_packings_above_it_eV_per_molecule": [0.02, 0.1]}, {"molecules_per_nm²": 3.94, "area_per_molecule_Å²": 25.4, "molecules_in_the_cell": 2, "k_points": "6×6", "energy_of_the_equation_per_molecule_eV": {"rev-vdW-DF2": -2.15, "r²SCAN+rVV10": -2.47, "optB88-vdW": -2.33, "BEEF-vdW": -1.71}, "energy_per_area_in_rev-vdW-DF2_eV_per_nm²": -8.5, "change_of_work_function_eV": {"rev-vdW-DF2": -1.33, "r²SCAN+rVV10": -1.37, "optB88-vdW": -1.31, "BEEF-vdW": -1.15}, "work_function_of_the_clean_slab_eV": {"rev-vdW-DF2": 4.82, "r²SCAN+rVV10": 4.67, "optB88-vdW": 4.87, "BEEF-vdW": 4.74}, "tilt_of_each_tail_degrees": [18, 17], "thickness_Å": 10.1, "each_molecule's_bonds_to_the_face_Å": ["S–Cu 2.31, S–Cu 2.35, S–Cu 2.36, S–Cu 2.41", "S–Cu 2.31, S–Cu 2.35, S–Cu 2.36, S–Cu 2.41"], "packings_relaxed_with_the_potential": 75, "DFT's_other_packings_above_it_eV_per_molecule": [0.07]}], "between_the_densities": {"molecules_per_nm²_with_the_lowest_energy_per_molecule": {"rev-vdW-DF2": 3.94, "r²SCAN+rVV10": 4.51, "optB88-vdW": 4.51, "BEEF-vdW": 3.94}, "one_density_is_within_0.05_eV_of_the_lowest_in_every_method": true, "energy_of_each_added_molecule_eV": {"from 3.94 to 4.51 per nm²": {"rev-vdW-DF2": -2.0, "r²SCAN+rVV10": -2.6, "optB88-vdW": -2.5, "BEEF-vdW": -0.1}, "from 4.51 to 5.26 per nm²": {"rev-vdW-DF2": -0.9, "r²SCAN+rVV10": -1.4, "optB88-vdW": -1.1, "BEEF-vdW": 1.3}}, "note": "An added molecule's energy is a small difference between two layers, which magnifies their errors several times."}, "structure_of_one_layer": {"molecules_per_nm²": 4.51, "cell_Å": [[-7.552, 2.518, 0.0], [-2.518, -5.035, 0.0], [0.0, 0.0, 36.0]], "atoms_Å": ["Cu -6.29 -1.26 1.00 held", "Cu -5.04 0.00 2.78 held", "Cu -3.78 1.25 4.63", "Cu -5.08 -2.48 6.42", "Cu -6.29 1.26 1.00 held", "Cu -7.55 -2.52 2.78 held", "Cu -6.30 -1.27 4.63", "Cu -4.99 -0.04 6.46", "Cu -3.78 -1.26 1.00 held", "Cu -2.52 0.00 2.78 held", "Cu -3.76 -3.79 4.60", "Cu -2.50 -2.47 6.49", "Cu -3.78 1.26 1.00 held", "Cu -5.04 -2.52 2.78 held", "Cu -3.76 -1.25 4.65", "Cu -2.53 -0.01 6.46", "Cu -1.26 -1.26 1.00 held", "Cu 0.00 0.00 2.78 held", "Cu -8.83 -1.26 4.68", "Cu -7.56 -0.04 6.46", "Cu -3.78 -3.78 1.00 held", "Cu -2.52 -2.52 2.78 held", "Cu -1.26 -1.26 4.66", "Cu 0.01 -0.02 6.57", "Cu -8.81 -1.26 1.00 held", "Cu -7.55 0.00 2.78 held", "Cu -6.30 1.27 4.60", "Cu -7.54 -2.51 6.45", "S -6.27 1.08 8.02", "C -6.82 0.71 9.69", "C -7.91 -0.13 9.92", "C -8.42 -0.27 11.21", "C -7.86 0.42 12.31", "C -6.71 1.20 12.05", "C -6.20 1.35 10.77", "C -8.46 0.35 13.66", "C -7.91 1.06 14.74", "C -8.48 1.01 16.01", "C -9.62 0.24 16.25", "C -10.19 -0.47 15.19", "C -9.62 -0.42 13.92", "H -8.39 -0.66 9.08", "H -9.30 -0.91 11.34", "H -6.20 1.72 12.86", "H -5.32 1.98 10.60", "H -7.02 1.68 14.61", "H -8.03 1.59 16.83", "H -10.07 0.20 17.25", "H -11.09 -1.07 15.35", "H -10.10 -0.99 13.12", "S -3.92 -3.66 7.96", "C -4.48 -3.56 9.65", "C -4.72 -4.74 10.36", "C -5.19 -4.69 11.66", "C -5.45 -3.47 12.31", "C -5.20 -2.29 11.58", "C -4.72 -2.33 10.27", "C -5.99 -3.44 13.70", "C -6.28 -2.22 14.35", "C -6.80 -2.20 15.64", "C -7.04 -3.39 16.33", "C -6.75 -4.60 15.71", "C -6.23 -4.63 14.42", "H -4.54 -5.71 9.88", "H -5.37 -5.64 12.17", "H -5.39 -1.31 12.02", "H -4.56 -1.39 9.72", "H -6.11 -1.27 13.85", "H -7.03 -1.24 16.10", "H -7.46 -3.37 17.34", "H -6.93 -5.55 16.23", "H -6.01 -5.60 13.98"]}, "run_times": ["rev-vdW-DF2 relaxation of a molecule in VASP, with the learned potential PET-MAD-S choosing the steps (23 atoms): 359 s on 32 vCPUs (AMD EPYC).", "single points of a molecule in VASP, in rev-vdW-DF2, optB88-vdW, BEEF-vdW (23 atoms): 350 s on 32 vCPUs (AMD EPYC).", "single points of a molecule in VASP, in r²SCAN+rVV10 (23 atoms): 216 s on 32 vCPUs (Intel Xeon).", "rev-vdW-DF2 relaxation of a molecule in VASP, with the learned potential PET-MAD-S choosing the steps (2 atoms): 160 s on 8 vCPUs (AMD EPYC).", "single points of a molecule in VASP, in rev-vdW-DF2, optB88-vdW, BEEF-vdW (2 atoms): 206 s on 8 vCPUs (AMD EPYC).", "single points of a molecule in VASP, in r²SCAN+rVV10 (2 atoms): 183 s on 8 vCPUs (AMD EPYC).", "search over packings with the learned potential PET-MAD-S and D3, 3 runs (68 to 76 atoms): 282 to 465 s each on 32 vCPUs (AMD EPYC, Intel Xeon).", "rev-vdW-DF2 relaxation in VASP, with the learned potential PET-MAD-S choosing the steps, 8 runs (68 to 76 atoms): 1,285 to 1,937 s each on 32 vCPUs (AMD EPYC).", "rev-vdW-DF2 relaxation in VASP, with the learned potential PET-MAD-S choosing the steps, 9 runs (24 to 32 atoms): 860 to 1,860 s each on 16 vCPUs (AMD EPYC, Intel Xeon).", "single points in VASP, in rev-vdW-DF2, optB88-vdW, BEEF-vdW, 4 runs (68 to 76 atoms): 1,926 to 3,120 s each on 32 vCPUs (AMD EPYC, Intel Xeon).", "single points in VASP, in r²SCAN+rVV10, 6 runs (24 to 76 atoms): 1,346 to 3,281 s each on 32 vCPUs (AMD EPYC).", "single points in VASP, in rev-vdW-DF2, with spin, 3 runs (68 to 76 atoms): 644 to 987 s each on 32 vCPUs (AMD EPYC, Intel Xeon).", "single points in VASP, in rev-vdW-DF2, optB88-vdW, BEEF-vdW, 4 runs (24 to 32 atoms): 1,933 to 3,025 s each on 16 vCPUs (AMD EPYC, Intel Xeon)."]}